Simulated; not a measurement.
{"formula": "MnTh2N4", "space_group": "I4/mmm", "property": "band gap", "method": {"name": "HSE06, without phonons or spin–orbit coupling, but for the values that name the coupling", "program": "dft", "known_error": "In our tests on 44 magnetic insulators of 3d metals, HSE06 missed the measured gap, mostly an edge of absorption, by 0.7 eV on average, and was usually too wide."}, "notes": ["Whether the gap is direct is judged in the zone of the magnetic cell, which is twice as large as the crystal's primitive cell and folds its bands.", "HSE06 can hold up moments and open a false gap in a compound that is really a metal, as many with one d electron or a mixed valence are.", "That is with the moments along c, and is only an estimate, since a magnet's band edges may be other states in the two methods.", "The remaining notes are on the crystal's structure and ground state.", "r²SCAN can choose the wrong magnetic order, or give one to a crystal that really has none."], "caution": "The crystal's structure or ground state is in some doubt; see the notes after the results.", "values": {"band_gap_eV": 0.56, "gap_type": "indirect", "least_direct_gap_eV": 0.79, "band_gap_with_spin_orbit_eV": 0.56}, "structure": {"cell": {"a": 3.81, "c": 12.493}, "sites": [["Mn", "2a", 0, 0, 0], ["Th", "4e", 0, 0, 0.3607], ["N", "4c", 0, 0.5, 0], ["N", "4e", 0, 0, 0.1713]], "relaxed_in": "r²SCAN", "starting_structure": "a guess, made by putting other elements into another crystal's structure, and relaxing or resizing it with learned potentials"}, "ground_state": {"method": "r²SCAN", "program": "dft", "energy_above_hull_meV_per_atom": 0, "band_gap_eV": 0.15, "band_gap_with_spin_orbit_eV": 0.15, "magnetic_order": "antiferromagnetic"}, "notes_on_the_results": {"notes": ["Spin–orbit coupling doesn't change the gap in r²SCAN on this structure, and so is taken not to change HSE06's.", "The coupling changes the ground state's gap by at most a third, and on average narrows its direct gaps by under a third of the least one, so the bands are taken not to be inverted by it.", "The remaining notes are on the crystal's structure and ground state.", "Calculated moments can open a gap as narrow as this crystal's in one that is really a metal, as r²SCAN's do in TaSe₂, though a real gap may also be wider."]}, "run_times": {"this_property": ["HSE06 single point with band energies, 3 runs (14 atoms, 36 k-points, spin-polarised): from 21 s (bands at 5 k-points) to 44 s (bands at 4 k-points) on 16 vCPUs (Intel Xeon), summing to 1.7 min.", "PBEsol+U single point, 6 runs (14 atoms, 3×3×3 k-mesh, spin-polarised): 7 to 16 s each on 4 vCPUs (Intel Xeon), summing to 69 s.", "PBEsol+U search for the lowest filling of the orbitals (14 atoms, 3×3×3 k-mesh, spin-polarised, light settings): 8 s on 4 vCPUs (Intel Xeon).", "Together these used 32 vCPU-minutes."]}}